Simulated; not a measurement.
{"formula": "Y2MgZrO6", "space_group": "P2_1/c", "property": "elastic stiffness", "method": {"name": "r²SCAN, from the stresses under strains of about 1% with the atoms relaxed, at 0 K", "program": "dft", "known_error": "In our tests of r²SCAN on semiconductors and insulators without moments, the bulk modulus was typically 6% from the measured one (167 crystals), and the shear modulus 4%, mostly too high (57)."}, "notes": ["The constants are the independent ones, in Voigt's notation, with x along a and y in the plane of a and b.", "The first three moduli are a polycrystal's, as Hill's means of Reuss's and Voigt's bounds, and they give the sound speeds and the Debye temperature. The hydrostatic bulk modulus is a single crystal's, in the limit of zero pressure. The minimum conductivity is Cahill's estimate of what vibrations alone would carry in the same solid fully disordered, at high temperature, and isn't the crystal's.", "An elastically stable crystal can still have unstable vibrations.", "The remaining notes are on the crystal's structure and ground state.", "The gap in r²SCAN is typically 20 to 30% too narrow, by our tests."], "structure": {"cell": {"a": 5.408, "b": 5.687, "c": 9.517, "beta": 123.51}, "sites": [["Y", "4e", 0.2239, 0.0629, 0.7464], ["Mg", "2a", 0, 0, 0], ["Zr", "2d", 0.5, 0, 0.5], ["O", "4e", 0.1273, 0.1948, 0.4361], ["O", "4e", 0.2343, 0.6977, 0.4281], ["O", "4e", 0.3825, 0.0566, 0.252]], "relaxed_in": "r²SCAN", "starting_structure": "a guess, made by putting other elements into a known structure and scaling its cell"}, "values": {"bulk_modulus_GPa": 157, "shear_modulus_GPa": 79.4, "young_modulus_GPa": 204, "poisson_ratio": 0.28, "elastically_stable": true, "elastic_constants_GPa": {"C11": 286, "C12": 116, "C13": 100, "C22": 323, "C23": 120, "C33": 186, "C44": 103, "C55": 77.3, "C66": 78.8, "C15": -4.6, "C25": 11.5, "C35": -16.1, "C46": 6.7}, "density_g_per_cm3": 5.3, "hydrostatic_bulk_modulus_GPa": 151, "bulk_modulus_bounds_GPa": [151, 163], "shear_modulus_bounds_GPa": [76.3, 82.4], "universal_anisotropy_index": 0.48, "bulk_over_shear_modulus": 1.98, "young_moduli_along_x_y_z_GPa": [221, 229, 124], "linear_compressibilities_along_x_y_z_per_TPa": [1.75, 1.02, 3.84], "longitudinal_sound_speed_km_per_s": 7.05, "transverse_sound_speed_km_per_s": 3.87, "mean_sound_speed_km_per_s": 4.31, "debye_temperature_K": 558, "minimum_lattice_thermal_conductivity_W_per_m_K": 1.6}, "ground_state": {"method": "r²SCAN", "program": "dft", "energy_above_hull_meV_per_atom": 51, "magnetic_order": "none"}, "run_times": {"this_property": ["r²SCAN relaxation in a fixed cell for the elastic constants, 9 runs (20 atoms, 72 k-points): from 10 s (2 steps) to 22 s (5 steps) on 16 vCPUs (AMD EPYC), summing to 2.5 min."]}}